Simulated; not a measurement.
{"title": "Diffusion of Sb through NiSi₂, as an interstitial", "series": ["Guests in NiSi₂, between the sites", "Sb in silicides, between the sites"], "method": "Plane-wave PAW DFT in our DFT code, in a neutral periodic cell of the ideal crystal, of fixed size, at 0 K, with no zero-point energy or spin–orbit coupling. The learned potential PET-MAD-S 1.6 proposed starting structures, and gives none of the values. r²SCAN relaxed them with quicker settings: a 2×2×2 k-mesh, a smearing of 0.2 eV, coarser grids, larger cores for a host's late metals, and plane waves that fade out around 390 eV. r²SCAN's energies are single points at those structures, on a 5×5×5 mesh (interpolated from a coarser one) with that cutoff at 510 eV and a search for lower electronic and magnetic states, and are extrapolated from a smearing of 0.1 eV to none. PBEsol, RPBE and optB86b-vdW gave single points on the coarse mesh, with spin only where r²SCAN has moments and with those structures stretched to each one's own lattice, and take r²SCAN's correction for the mesh.", "search": "The potential found 15 forms and tried 94 paths between them. r²SCAN then made 29 relaxations, screened the saddles that could matter by single points, and made 15 climbing-image elastic bands, from bent starts. No saddle's vibrations were calculated. The search lets the guest push out a host atom that stays near, but adds no other defect to the ideal crystal. This is diffusion through the perfect lattice, while in a real film grain boundaries are often much faster.", "definitions": "The migration barrier is the highest saddle of the lowest path found on which the guest can travel without end, over the defect's lowest form. The highest saddle over the guest's own element is the solution energy plus the barrier. The guest comes from rhombohedral Sb. A relaxation volume is by how much the defect would swell a free crystal, and directions are on the conventional cell's three axes.", "known_errors": "Interstitials' barriers in compounds haven't been checked against measurements. In tests, a final mesh 1.6 times as dense moved 9 barriers by 0.01 eV on average (0.4% of their size, and 0.03 eV at most), and 21 vacancies' formation energies by 0.03 eV on average (1.4% of their size, and 0.13 eV at most). Cells of twice the size moved 14 barriers by 0.09 eV on average (3.0% of their size, and 0.39 eV at most), and 12 vacancies' formation energies by 0.07 eV on average (2.3% of their size, and 0.29 eV at most). VASP in our DFT code's place moved 7 barriers by 0.01 eV on average (0.3% of their size, and 0.02 eV at most), and 4 vacancies' formation energies by 0.01 eV on average (0.3% of their size, and 0.02 eV at most). The search can miss a lower path or form. Of 53 routes that a test searched again, twice as hard and with other potentials, 4 ended with a saddle or a resting form over 0.1 eV lower, and 2 with one that much higher, by up to 23% of the barrier. ", "host": {"name": "NiSi₂", "structure": "fluorite", "space_group": "Fm-3m (225)", "r²SCAN lattice constants, Å": [5.386, 5.386, 5.386], "r²SCAN bulk modulus, GPa": 161, "supercell": "192 sites, at least 15.23 Å from their images", "formation energy, eV per atom": {"r²SCAN": -0.35, "PBEsol": -0.45, "RPBE": -0.31, "optB86b-vdW": -0.33}, "r²SCAN mean Bader charges, e": {"Ni": -0.97, "Si": 0.49}, "r²SCAN chemical potentials, in eV from the pure elements'": {"Ni-rich (where Si vacancies cost nothing)": {"Ni": -0.71, "Si": -0.17}, "Si-rich": {"Ni": -1.05, "Si": 0.0}}}, "values": {"migration barrier, eV": {"r²SCAN": 1.69, "PBEsol": 1.65, "RPBE": 1.47, "optB86b-vdW": 1.47}, "solution energy, eV": {"r²SCAN": 6.48, "PBEsol": 5.54, "RPBE": 5.21, "optB86b-vdW": 5.41}, "highest saddle over the guest's own element, eV": {"r²SCAN": 8.17, "PBEsol": 7.19, "RPBE": 6.68, "optB86b-vdW": 6.88}, "directions": "That barrier is for travel in all three dimensions.", "agreement": "r²SCAN, PBEsol, RPBE and optB86b-vdW put the migration barrier from 1.47 to 1.69 eV, a spread of 13% of r²SCAN's value."}, "rates": {"about": "Each is log₁₀ of a rate in s⁻¹, as ν exp(−E/kT) with that functional's energy. ν is 2.9 THz, the frequency in a sine-shaped well of the limiting hop's r²SCAN height, length and mass. That leaves out the entropy and the number of equivalent hops, which can add two or more decades, and an error of 0.1 eV is 0.75 decades at 400 °C.", "one interstitial's passages over the highest saddle": {"100 °C": {"r²SCAN": -10.4, "PBEsol": -9.9, "RPBE": -7.4, "optB86b-vdW": -7.4}, "400 °C": {"r²SCAN": -0.2, "PBEsol": 0.1, "RPBE": 1.5, "optB86b-vdW": 1.4}, "800 °C": {"r²SCAN": 4.5, "PBEsol": 4.7, "RPBE": 5.6, "optB86b-vdW": 5.5}}}, "the lowest form, in r²SCAN": {"form": "The guest is on a site of Si, 0.19 Å from its centre. Empty or shared site: Si (2.5 Å from the guest). An atom of Si (2.9 Å from the guest) lies off the sites, 2.21 Å from an atom of Si. An atom of Si (3.6 Å from the guest) lies off the sites, 2.21 Å from an atom of Si.", "guest's nearest atoms' distances, Å": {"Ni": [2.49, 2.5, 2.51, 2.51], "Si": [2.8, 2.8, 2.84, 2.84, 2.9, 2.9]}, "guest's Bader charge, e": 0.31, "guest's Bader volume, Å³": 19.5, "guest's moment, μB": 0.0, "relaxation volume, Å³": 32.6, "atoms around the guest (x y z from it, Å)": "Ni 1.57 1.14 -1.57; Ni -1.57 1.15 1.57; Ni 1.37 -1.56 1.42; Ni -1.42 -1.56 -1.37; Si 2.80 -0.20 0.00; Si 0.00 -0.20 -2.80; Si -0.05 -0.20 2.83; Si -2.83 -0.20 0.05; Si -0.52 2.80 0.52; Si -0.03 -2.90 0.03"}, "the highest saddle, in r²SCAN": {"on a hop in which": "an atom of Si moves 2.41 Å, the guest moves 2.09 Å and an atom of Ni moves 1.55 Å", "guest's nearest atoms' distances, Å": {"Ni": [2.31, 2.96, 2.96], "Si": [2.49, 2.5, 2.5, 2.77, 3.0]}, "guest's Bader charge, e": 0.04, "guest's Bader volume, Å³": 20.2, "guest's moment, μB": 0.0, "relaxation volume, Å³": 39.0, "atoms around the guest (x y z from it, Å)": "Ni 2.06 -0.75 0.75; Si -1.24 1.53 -1.53; Si -0.59 -2.28 -0.84; Si -0.59 0.84 2.28; Si 2.53 0.79 -0.79; Ni -1.88 2.15 0.78; Ni -1.88 -0.77 -2.15; Si -0.32 -2.11 2.11; Ni 1.04 2.07 -2.07; Si -3.23 0.62 -0.62; Si 2.45 -2.24 -0.78; Si 2.46 0.78 2.24"}, "path": {"about": "Energies here are r²SCAN's with the quicker settings, over form A, which is the lowest with the final ones. These hops can be repeated without end, and each round advances the guest by 2.69 Å along [0 0 1] on average.", "forms": {"A": {"energy, eV": 0.0, "form": "The guest is on a site of Si, 0.19 Å from its centre. Empty or shared site: Si (2.5 Å from the guest). An atom of Si (2.9 Å from the guest) lies off the sites, 2.21 Å from an atom of Si. An atom of Si (3.6 Å from the guest) lies off the sites, 2.21 Å from an atom of Si."}, "B": {"energy, eV": 0.21, "form": "The guest is on a site of Si, 0.05 Å from its centre. An atom of Si (2.8 Å from the guest) lies off the sites, 2.2 Å from an atom of Si."}, "C": {"energy, eV": 0.76, "form": "The guest is on a site of Ni, 0.65 Å from its centre. An atom of Ni (2.3 Å from the guest) lies off the sites, 2.19 Å from an atom of Si."}, "D": {"energy, eV": 0.54, "form": "The guest is on a site of Si, 0.07 Å from its centre. Empty or shared site: Si (3.7 Å from the guest). An atom of Si (2.9 Å from the guest) lies off the sites, 2.2 Å from an atom of Si. An atom of Si (4.0 Å from the guest) lies off the sites, 2.2 Å from an atom of Si."}, "E": {"energy, eV": 0.04, "form": "The guest is on a site of Si, 0.22 Å from its centre. Empty or shared site: Si (2.5 Å from the guest). An atom of Si (3.3 Å from the guest) lies off the sites, 2.22 Å from an atom of Si. An atom of Si (3.3 Å from the guest) lies off the sites, 2.22 Å from an atom of Si."}}, "hops": [{"from": "B", "to": "C", "in which": "an atom of Si moves 2.41 Å, the guest moves 2.09 Å and an atom of Ni moves 1.55 Å", "top, eV": 1.7}, {"from": "C", "to": "B", "in which": "an atom of Si moves 2.41 Å, the guest moves 2.09 Å and an atom of Ni moves 1.55 Å", "top, eV": 1.7}, {"from": "B", "to": "D", "in which": "an atom of Si moves 1.25 Å and an atom of Si moves 1.08 Å", "top, eV": 0.55}, {"from": "D", "to": "E", "in which": "an atom of Si moves 1.27 Å and an atom of Si moves 1.2 Å", "top, eV": 0.54}, {"from": "E", "to": "D", "in which": "an atom of Si moves 1.27 Å and an atom of Si moves 1.2 Å", "top, eV": 0.54}, {"from": "D", "to": "B", "in which": "an atom of Si moves 1.25 Å and an atom of Si moves 1.08 Å", "top, eV": 0.55}]}, "run_times": ["r²SCAN relaxation of the perfect supercell, in our DFT code (192 atoms): 103 s on 16 vCPUs (AMD EPYC).", "r²SCAN single points at the full cutoff, on the fine mesh with a search for lower electronic states, and on the coarse mesh, in our DFT code, 4 runs (192 to 193 atoms): 64 to 77 s each on one H100.", "single points in PBEsol, RPBE, optB86b-vdW, in our DFT code, 2 runs (192 to 193 atoms): 13 to 30 s each on one H100.", "relaxations of a reference crystal or molecule in each functional, in our DFT code, 8 runs (1 to 8 atoms): 6 to 54 s each on 8 vCPUs (AMD EPYC).", "a search for forms and paths with the learned potential PET-MAD-S 1.6, which only proposes structures, 2 runs (193 atoms): 4,297 to 5,047 s each on 16 vCPUs (AMD EPYC, Intel Xeon).", "a stretch of the search for the lowest path, which is many r²SCAN relaxations and elastic bands, in our DFT code (193 atoms): 706 s on one H100."]}